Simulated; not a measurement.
{"series": "Ordered monolayers: R = undecyl; bare Rh(111); 4.02 molecules per nm²", "what_changes": "the head", "about": "These values are gathered from the members' own records, and the series may have further members that aren't given here. A pair of members is compared in the methods that have both. The methods disagree on it if two put it in opposite orders, each by more than any stated margin, and it's otherwise too close to tell if one is within that margin. Signs are counted likewise. A percentage is null where the mean size is within the margin. Agreement between methods doesn't show that they're right.", "quantities": [{"quantity": "the energy of the equation, per molecule, in eV", "methods_and_checks": ["Plane-wave PAW DFT in VASP 6.6.1, at 0 K with no vibrations. rev-vdW-DF2 relaxed the structures, and r²SCAN+rVV10, optB88-vdW and BEEF-vdW are single points on those. These calculations missed our marks against measured monolayers, as their changes of work function are off by 69 to 87%, mostly too negative, and their energies are unchecked. A second, harder search of 55 random layers found a packing over 0.1 eV lower for 3 of them, by up to 0.3 eV (16%). It moved their changes of work function, which depend strongly on the packing, by about 0.14 eV (12%) on average, and by up to 1.6 eV."], "members": [{"member": "R–COOH → RCOO* + ½ H₂", "rev-vdW-DF2": -1.7, "r²SCAN+rVV10": -1.9, "optB88-vdW": -2.16, "BEEF-vdW": -1.29}, {"member": "R–PO(OH)₂ → RPO₃H* + ½ H₂", "rev-vdW-DF2": -2.33, "r²SCAN+rVV10": -2.6, "optB88-vdW": -2.82, "BEEF-vdW": -1.72}, {"member": "R–SH → RS* + ½ H₂", "rev-vdW-DF2": -2.89, "r²SCAN+rVV10": -3.09, "optB88-vdW": -3.2, "BEEF-vdW": -2.24}], "agreement": {"margin": 0.1, "all methods": {"on_each_member's_sign": {"agree": 3, "disagree": 0}, "on_each_pair's_order": {"agree": 3, "disagree": 0}}, "r²SCAN+rVV10 against rev-vdW-DF2": {"on_each_member's_sign": {"agree": 3, "disagree": 0}, "on_each_pair's_order": {"agree": 3, "disagree": 0}, "mean_difference": -0.223, "mean_absolute_difference_as_percent_of_the_mean_size": 9.7, "mean_absolute_difference_in_changes_between_members_as_percent_of_their_mean_size": 5.9}, "optB88-vdW against rev-vdW-DF2": {"on_each_member's_sign": {"agree": 3, "disagree": 0}, "on_each_pair's_order": {"agree": 3, "disagree": 0}, "mean_difference": -0.42, "mean_absolute_difference_as_percent_of_the_mean_size": 18.2, "mean_absolute_difference_in_changes_between_members_as_percent_of_their_mean_size": 15.1}, "BEEF-vdW against rev-vdW-DF2": {"on_each_member's_sign": {"agree": 3, "disagree": 0}, "on_each_pair's_order": {"agree": 3, "disagree": 0}, "mean_difference": 0.557, "mean_absolute_difference_as_percent_of_the_mean_size": 24.1, "mean_absolute_difference_in_changes_between_members_as_percent_of_their_mean_size": 20.2}}}, {"quantity": "the change of work function, in eV", "methods_and_checks": ["Plane-wave PAW DFT in VASP 6.6.1, at 0 K with no vibrations. rev-vdW-DF2 relaxed the structures, and r²SCAN+rVV10, optB88-vdW and BEEF-vdW are single points on those. These calculations missed our marks against measured monolayers, as their changes of work function are off by 69 to 87%, mostly too negative, and their energies are unchecked. A second, harder search of 55 random layers found a packing over 0.1 eV lower for 3 of them, by up to 0.3 eV (16%). It moved their changes of work function, which depend strongly on the packing, by about 0.14 eV (12%) on average, and by up to 1.6 eV."], "members": [{"member": "R–COOH → RCOO* + ½ H₂", "rev-vdW-DF2": -1.48, "r²SCAN+rVV10": -1.42, "optB88-vdW": -1.43, "BEEF-vdW": -1.28}, {"member": "R–PO(OH)₂ → RPO₃H* + ½ H₂", "rev-vdW-DF2": -1.32, "r²SCAN+rVV10": -1.24, "optB88-vdW": -1.29, "BEEF-vdW": -1.13}, {"member": "R–SH → RS* + ½ H₂", "rev-vdW-DF2": -1.6, "r²SCAN+rVV10": -1.53, "optB88-vdW": -1.56, "BEEF-vdW": -1.41}], "agreement": {"margin": 0.3, "all methods": {"on_each_member's_sign": {"agree": 3, "disagree": 0}, "on_each_pair's_order": {"agree": 0, "disagree": 0, "too_close_to_tell": 3}}, "r²SCAN+rVV10 against rev-vdW-DF2": {"on_each_member's_sign": {"agree": 3, "disagree": 0}, "on_each_pair's_order": {"agree": 0, "disagree": 0, "too_close_to_tell": 3}, "mean_difference": 0.07, "mean_absolute_difference_as_percent_of_the_mean_size": 4.8, "mean_absolute_difference_in_changes_between_members_as_percent_of_their_mean_size": null}, "optB88-vdW against rev-vdW-DF2": {"on_each_member's_sign": {"agree": 3, "disagree": 0}, "on_each_pair's_order": {"agree": 0, "disagree": 0, "too_close_to_tell": 3}, "mean_difference": 0.04, "mean_absolute_difference_as_percent_of_the_mean_size": 2.7, "mean_absolute_difference_in_changes_between_members_as_percent_of_their_mean_size": null}, "BEEF-vdW against rev-vdW-DF2": {"on_each_member's_sign": {"agree": 3, "disagree": 0}, "on_each_pair's_order": {"agree": 0, "disagree": 0, "too_close_to_tell": 3}, "mean_difference": 0.193, "mean_absolute_difference_as_percent_of_the_mean_size": 13.2, "mean_absolute_difference_in_changes_between_members_as_percent_of_their_mean_size": null}}}]}